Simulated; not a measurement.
{"series": "Local modes of Hf_Al–H_i in α-Al₂O₃, by charge", "what_changes": "the charge", "about": "These values are gathered from the members' own records, and the series may have further members that aren't given here. A pair of members is compared in the methods that have both. The methods disagree on it if two put it in opposite orders, each by more than any stated margin, and it's otherwise too close to tell if one is within that margin. Signs are counted likewise. A percentage is null where the mean size is within the margin. Agreement between methods doesn't show that they're right.", "quantities": [{"quantity": "the harmonic wavenumber of the highest local vibrational mode of the defect's light atoms and their neighbours, in cm⁻¹", "methods_and_checks": ["Plane-wave PAW DFT in VASP, by finite displacements, in cells of 64 to 224 sites. Each method relaxes the defect itself, on one fixed lattice. A mode counts as local only outside the host's phonon bands, so a defect with none may still vibrate faster than one whose mode lies in a gap between them. Another method's value is for the mode that is highest in r²SCAN, though it may not be that method's own highest. It's r²SCAN's value times their ratio, which may be from a smaller cell or fewer k-points. A small v is a vacancy. For modes of H, r²SCAN passed a check against 43 measured lines, mostly stretches, in Si, Ge, III–V and II–VI compounds and oxides. Taking the anharmonic fundamental where one is given, it was 3.3% off on average and 12% at worst, and its changes between defects in one host were 15% off, with the right sign in all 61 that were over 3%. Ten of those stretches have only a harmonic value, which was 5% too high on average. With the same anharmonic shifts, HSE06 was about 4% off (mostly too high), PBEsol 6% (mostly too low) and RPBE 3%."], "members": [{"member": "-2", "note": "In r²SCAN it lies 111% above the host's phonon bands. The light atom with the largest share is H (98%), which is nearest to Al at 1.64 Å and Hf at 1.83 Å.", "r²SCAN": 1851.0, "HSE06": 1843.0, "PBEsol": 1782.0, "RPBE": 1815.0}, {"member": "-1", "note": "In r²SCAN it lies 170% above the host's phonon bands. The light atom with the largest share is H (99%), which is nearest to Al at 1.69 Å and Hf at 1.75 Å.", "r²SCAN": 2365.0, "HSE06": 2357.0, "PBEsol": 2330.0, "RPBE": 2363.0}, {"member": "0", "note": "In r²SCAN it lies 168% above the host's phonon bands. The light atom with the largest share is H (99%), which is nearest to Hf at 1.72 Å and Al at 1.77 Å.", "r²SCAN": 2347.0, "HSE06": 2341.0, "PBEsol": 2303.0, "RPBE": 2330.0}], "agreement": {"margin": 10.0, "all methods": {"on_each_member's_sign": {"agree": 3, "disagree": 0}, "on_each_pair's_order": {"agree": 3, "disagree": 0}}, "HSE06 against r²SCAN": {"on_each_member's_sign": {"agree": 3, "disagree": 0}, "on_each_pair's_order": {"agree": 3, "disagree": 0}, "mean_difference": -7.33, "mean_absolute_difference_as_percent_of_the_mean_size": 0.3, "mean_absolute_difference_in_changes_between_members_as_percent_of_their_mean_size": 0.4}, "PBEsol against r²SCAN": {"on_each_member's_sign": {"agree": 3, "disagree": 0}, "on_each_pair's_order": {"agree": 3, "disagree": 0}, "mean_difference": -49.3, "mean_absolute_difference_as_percent_of_the_mean_size": 2.3, "mean_absolute_difference_in_changes_between_members_as_percent_of_their_mean_size": 6.6}, "RPBE against r²SCAN": {"on_each_member's_sign": {"agree": 3, "disagree": 0}, "on_each_pair's_order": {"agree": 3, "disagree": 0}, "mean_difference": -18.3, "mean_absolute_difference_as_percent_of_the_mean_size": 0.8, "mean_absolute_difference_in_changes_between_members_as_percent_of_their_mean_size": 6.6}}}]}